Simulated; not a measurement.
{"material": "I4/mmm Pa(101) on Pnma PbBi₂S₄(100)", "family": "metals on semiconductors and insulators", "design": {"substrate": "PbBi2S4", "film": "Pa", "fit": 1}, "method": "One abrupt interface between two stoichiometric slabs in vacuum, at 0 K, with the film strained to the substrate. Indices are on the axes of each space group's standard setting. Each crystal was relaxed beforehand in r²SCAN+rVV10 in VASP. The learned potential PET-MAD ranked its faces and endings, and with D3 chose the arrangement, and but for magnetic metals and some other magnets set the film's thinning and inner displacements and each slab's far face, which DFT holds as they are. r²SCAN+rVV10 in our DFT code (PAW, 480 eV, dipole correction) relaxed up to 6 Å on each side of the interface, and the same atoms of each slab alone, for up to three pairs of endings. The values are those of the pair with the highest work of separation less the cost of its two cuts, which is the potential's less what the bare slabs gain in DFT. Band edges are those of the unstrained bulk crystals in HSE06, plus any spin–orbit shift, lined up by the atoms' potentials in each slab's middle, and followed to the interface along any field there. The spin–orbit shifts of PbBi₂S₄ are HSE06's own, on that build. They're how far the whole zone's edges move, against the mean potential, when the coupling is turned on.", "check_against_measurements": {"summary": "The barriers were compared with published measurements on 249 pairs, whatever face was measured and with a pair's two barriers related by its measured gap, and were 0.45 eV off for electrons and 0.53 for holes (root mean square), with the largest misses on wide gaps. Their differences between two substrates under one metal beat predicting none, though for electrons only narrowly without the gaps of over 5 eV, but those between two metals on one substrate didn't: they were 0.44 eV off against 0.38, though 70% of those measured at 0.2 eV or more had the right sign. The works were compared with those of 62 pairs, mostly from liquid drops on ceramics or glass and then raised by 28% (the median by which the solid metals' calculated surface energies exceed their liquids' measured surface tensions), and were 0.76 J/m² too high on average, most of all on nitrides, SiC and diamond, and their differences were worse than predicting none (1.04 against 0.54 J/m²). The dipole is unchecked. Where two metals' barriers were calculated to differ by 0.65 eV or more, the measured difference was typically a third of that, so a ranking of metals is the calculation's, and may not hold in real contacts. The 25 electron barriers that were calculated at 0.6 eV or less, with 1.5 eV or more for holes, were 0.5 eV too low on average. About a fifth of the library was added after this comparison: most of its magnets, ordered alloys and semimetals, every crystal of over 24 atoms, and those with Pr, Nd or a noble gas. Eleven electron barriers with those metals, seven of them Cr's, were then 0.77 eV off, or 0.43 without Cr on BN, which was 2.2 eV too low. Three more were stopped unfinished.", "properties": {"electron barrier": {"bar": "missed, with an error in a change of substrate of 0.63 eV, against a bar of 0.40 and 1.31 for predicting no change", "least_change_taken_as_resolved": "0.65 eV"}, "hole barrier": {"bar": "missed, with an error in a change of substrate of 0.80 eV, against a bar of 0.40 and 1.71 for predicting no change", "least_change_taken_as_resolved": "0.8 eV"}}, "failed": {"a barrier's change between two metals on one substrate": "an error of 0.44 eV, against a bar of 0.40 and 0.38 for predicting no change", "work of separation": "an error in a change of 1.04 J/m², against a bar of 0.45 and 0.54 for predicting no change"}}, "known_limit": "Against measurements of liquid metals on crystals with a gap, this method's works of separation did worse than predicting no change. They are those of ideal, clean faces, and can be many times the measured ones, above all on diamond, SiC and nitrides.", "warnings": ["Only those faces of PbBi₂S₄ that have small cells were tried, so it may have one of lower energy.", "Nothing tests how far the two crystals would react in time, or whether this interface could be grown. Other faces, endings or oxygen contents can give very different values."], "caution": "Some of these results are doubtful; see the notes after them.", "substrate": {"formula": "PbBi2S4", "space_group": "Pnma", "lattice_lengths_A": [11.753, 4.082, 14.526], "face": "(100)", "cells_in_the_ending": 1, "outer_planes_before_relaxing": "S, Bi at 0.7 Å, BiS at 1.2 Å, S at 1.7 Å", "on_the_relaxed_bare_face": "each element's outermost atom lies at a depth of 0.0 Å for S, 0.7 Å for Bi and 4.6 Å for Pb", "hse06_gap_eV": 1.12, "r2scan_rvv10_gap_without_spin_orbit_coupling_eV": 1.34, "spin_orbit_coupling_included": true, "bare_ionisation_energy_eV": 5.64, "bare_electron_affinity_eV": 4.51}, "film": {"formula": "Pa", "space_group": "I4/mmm", "lattice_lengths_A": [3.911, 3.911, 3.18], "face": "(101)", "cells_in_the_ending": 1, "outer_planes_before_relaxing": "Pa, Pa at 2.5 Å", "note": "The lattice lengths are the unstrained crystal's, and the bare levels the strained film's.", "bare_work_function_eV": 3.55}, "fit": "6 cells of Pa(101) on 1 of PbBi₂S₄(100), with [010] along [010], in 59.3 Å² and 86 atoms; the film is strained by +4.4% and −4.0% in the plane and +0.6% along its normal", "values": {"electron_barrier_eV": null, "hole_barrier_eV": null, "work_of_separation_J_per_m2": 2.47, "shortest_distance_across_A": 2.68, "interface_dipole_eV": null}, "standard_errors": {"electron_barrier_eV": null, "hole_barrier_eV": null, "interface_dipole_eV": null}, "definitions": {"electron_barrier_eV": "The substrate's conduction edge less the Fermi level.", "hole_barrier_eV": "The Fermi level less the substrate's valence edge.", "work_of_separation_J_per_m2": "The energy to part the interface into two relaxed slabs, with the film still strained.", "shortest_distance_across_A": "The shortest distance between an atom of the substrate and one of the film.", "interface_dipole_eV": "How far joining raises the film's levels against the substrate's, from where a common vacuum level puts them.", "standard_errors": "Rough allowances for tied endings, a field in a slab, charge in r²SCAN's bands or a semimetal's gap on the k-mesh. They aren't statistical, and leave out the method's own error."}, "search": ["the learned potential PET-MAD, with D3's dispersion, relaxed 48 placings of 3 pairs of endings, and has a work of separation of 3.50 J/m² for this one", "PbBi₂S₄ ends, before relaxing and in one cell of its face, in S, Bi at 0.7 Å, BiS at 1.2 Å, S at 1.7 Å"], "other_endings": null, "bonding": "shortest distance across 2.68 Å (Pa–S, the film's atom first); contacts within 1.17 times their covalent radii and 0.7 Å of both atoms' shortest: Pa–S 23.6 per nm² at 2.68–3.17 Å, Pa–Bi 6.7 per nm² at 3.16–3.33 Å", "structure": {"cell_A": [[4.082, 0.0, 0.0], [0.0, 14.526, 0.0], [0.0, 0.0, 48.0]], "symbols": "S Pb Pb S S Bi Bi S S S S Bi Bi S S Pb Pb S S Bi Bi S S S S Bi Bi S S Pb Pb S S Bi Bi S S S S Bi Bi S S Pb Pb S S Bi Bi S S S S Bi Bi S Pa Pa Pa Pa Pa Pa Pa Pa Pa Pa Pa Pa Pa Pa Pa Pa Pa Pa Pa Pa Pa Pa Pa Pa Pa Pa Pa Pa Pa Pa", "substrate_atoms": 56, "positions_from_the_learned_potential_A": [[3.06, 9.95, 6.56], [1.02, 11.63, 7.33], [3.11, 4.82, 7.03], [1.01, 2.71, 6.96], [1.01, 6.89, 7.95], [3.08, 1.62, 8.66], [3.06, 8.67, 8.82], [3.06, 13.26, 9.11], [3.06, 4.17, 9.67], [1.01, 10.34, 9.82], [1.01, 1.34, 10.54], [1.02, 5.76, 10.65], [1.01, 13.18, 10.95], [3.06, 7.44, 11.76], [3.06, 11.62, 12.62], [1.02, 9.48, 12.73], [3.06, 2.21, 12.78], [1.02, 4.36, 12.9], [1.02, 0.18, 13.76], [3.06, 5.85, 14.5], [3.06, 12.95, 14.91], [3.06, 8.59, 15.07], [3.06, 3.1, 15.49], [1.02, 11.43, 15.9], [1.02, 5.94, 16.32], [1.02, 1.58, 16.49], [1.02, 8.68, 16.9], [3.06, 14.35, 17.63], [3.06, 10.17, 18.5], [1.02, 12.31, 18.61], [3.06, 5.05, 18.66], [1.02, 2.91, 18.78], [1.02, 7.08, 19.64], [3.06, 1.42, 20.37], [3.06, 8.84, 20.78], [3.06, 13.2, 20.95], [3.06, 4.16, 21.37], [1.02, 10.36, 21.78], [1.02, 1.33, 22.2], [1.02, 5.68, 22.36], [1.02, 13.11, 22.77], [3.06, 7.44, 23.51], [3.03, 11.56, 24.48], [0.98, 9.48, 24.39], [3.22, 2.33, 24.45], [1.13, 4.26, 24.57], [0.86, 14.42, 25.51], [1.2, 6.58, 26.19], [3.07, 12.98, 26.62], [3.5, 8.53, 27.46], [3.25, 5.06, 27.07], [1.94, 12.97, 29.83], [1.43, 6.57, 29.48], [1.61, 2.79, 27.85], [0.76, 10.67, 28.29], [3.88, 1.67, 30.24], [3.36, 9.44, 41.44], [3.37, 11.85, 39.03], [3.45, 9.09, 36.5], [3.59, 11.3, 33.87], [3.92, 13.77, 31.41], [1.32, 7.02, 41.44], [1.33, 9.42, 39.03], [1.41, 6.67, 36.5], [1.3, 8.96, 33.3], [2.01, 10.68, 31.37], [3.36, 4.6, 41.44], [3.37, 7.0, 39.03], [3.45, 4.25, 36.5], [3.18, 6.7, 34.23], [3.45, 8.35, 30.18], [1.32, 2.17, 41.44], [1.33, 4.58, 39.03], [1.41, 1.83, 36.5], [0.76, 4.05, 33.87], [1.77, 5.82, 32.04], [3.36, 14.28, 41.44], [3.37, 2.16, 39.03], [3.45, 13.94, 36.5], [3.16, 1.5, 34.2], [3.66, 4.49, 29.61], [1.32, 11.86, 41.44], [1.33, 14.27, 39.03], [1.41, 11.51, 36.5], [1.3, 13.63, 33.73], [1.86, 2.41, 31.86]], "relaxed_positions_A": [[3.06, 9.95, 6.56], [1.02, 11.63, 7.33], [3.11, 4.82, 7.03], [1.01, 2.71, 6.96], [1.01, 6.89, 7.95], [3.08, 1.62, 8.66], [3.06, 8.67, 8.82], [3.06, 13.26, 9.11], [3.06, 4.17, 9.67], [1.01, 10.34, 9.82], [1.01, 1.34, 10.54], [1.02, 5.76, 10.65], [1.01, 13.18, 10.95], [3.06, 7.44, 11.76], [3.06, 11.62, 12.62], [1.02, 9.48, 12.73], [3.06, 2.21, 12.78], [1.02, 4.36, 12.9], [1.02, 0.18, 13.76], [3.06, 5.85, 14.5], [3.06, 12.95, 14.91], [3.06, 8.59, 15.07], [3.06, 3.1, 15.49], [1.02, 11.43, 15.9], [1.02, 5.94, 16.32], [1.02, 1.58, 16.49], [1.02, 8.68, 16.9], [3.06, 14.35, 17.63], [3.06, 10.17, 18.5], [1.02, 12.31, 18.61], [3.06, 5.05, 18.66], [1.02, 2.91, 18.78], [1.02, 7.08, 19.64], [3.06, 1.42, 20.37], [3.06, 8.84, 20.78], [3.06, 13.2, 20.95], [3.06, 4.16, 21.37], [1.02, 10.36, 21.78], [1.02, 1.33, 22.2], [1.02, 5.68, 22.36], [1.02, 13.11, 22.77], [3.06, 7.44, 23.51], [3.03, 11.48, 24.48], [0.99, 9.42, 24.43], [3.44, 2.41, 25.28], [1.27, 4.21, 24.48], [0.91, 14.24, 25.59], [1.21, 6.33, 26.16], [3.12, 12.8, 26.69], [3.4, 8.33, 27.42], [3.25, 4.79, 27.02], [1.8, 12.66, 29.97], [1.23, 6.25, 29.33], [1.34, 2.49, 28.01], [0.66, 10.42, 28.41], [3.86, 1.17, 30.15], [3.59, 9.24, 41.23], [3.6, 11.65, 38.82], [3.68, 8.9, 36.29], [3.73, 11.0, 33.87], [3.83, 13.42, 31.66], [1.54, 6.82, 41.23], [1.55, 9.23, 38.82], [1.64, 6.48, 36.29], [1.62, 8.61, 33.51], [1.88, 10.35, 31.51], [3.59, 4.4, 41.23], [3.6, 6.81, 38.82], [3.68, 4.06, 36.29], [3.63, 6.22, 33.98], [3.27, 8.01, 30.14], [1.54, 1.98, 41.23], [1.55, 4.39, 38.82], [1.64, 1.63, 36.29], [1.66, 3.71, 33.93], [1.45, 5.73, 31.97], [3.59, 14.08, 41.23], [3.6, 1.96, 38.82], [3.68, 13.74, 36.29], [3.7, 1.41, 33.96], [3.36, 4.27, 29.67], [1.54, 11.66, 41.23], [1.55, 14.07, 38.82], [1.64, 11.32, 36.29], [1.6, 13.47, 33.82], [1.78, 2.16, 31.63]], "largest_force_eV_per_A": 0.178}, "notes_on_the_results": {"warnings": ["The joined cell has rearranged, moving an atom of S in PbBi₂S₄ by 2.7 Å and an atom of Pa in Pa by 2.1 Å, and another search could end elsewhere.", "The crystals have begun to react or mix, and the values include that. These atoms have lost at least half of their shortest bonds to their own crystal, and are bonded to the other: 1 S of PbBi₂S₄ (from Bi to Pa) and 1 Bi of PbBi₂S₄ (from S to Pa).", "Relaxation hadn't settled in the joined cell (0.18 eV/Å).", "The comparison with measurements had no search of the whole zone, and took every spin–orbit shift from r²SCAN, so it doesn't test how the edges of PbBi₂S₄ are found here."], "why_null": "Values of electron_barrier_eV, hole_barrier_eV, interface_dipole_eV and other_endings that aren't known to be sound are left out."}, "run_times": ["structure search with the learned potential PET-MAD and D3 (86 atoms): 185 s on 16 vCPUs (Intel Xeon).", "r²SCAN+rVV10 potentials and edges of a bulk crystal in our DFT code (28 atoms): 18 s on 16 vCPUs (Intel Xeon).", "HSE06 band edges of a bulk crystal in our DFT code (28 atoms): 17 s on 60 vCPUs (AMD EPYC).", "r²SCAN+rVV10 relaxation of a slab in our DFT code, 10 runs (30 to 86 atoms): 885 to 4,281 s each on 16 vCPUs (AMD EPYC, Intel Xeon).", "r²SCAN+rVV10 single point of a slab in our DFT code, 4 runs (30 to 86 atoms): 165 to 1,827 s each on 16 vCPUs (AMD EPYC, Intel Xeon).", "r²SCAN+rVV10 relaxation of a slab in our DFT code, 3 runs (56 atoms): 51 to 144 s each on 16 vCPUs (AMD EPYC, Intel Xeon).", "r²SCAN+rVV10 single point of a slab in our DFT code, 3 runs (56 atoms): 52 to 72 s each on 16 vCPUs (AMD EPYC).", "HSE06 band edges of PbBi₂S₄, at listed points and over the zone, in our DFT code (28 atoms): 31 s on 16 vCPUs (AMD EPYC).", "HSE06 band edges of PbBi₂S₄ over the zone, without and with spin–orbit coupling, each started from r²SCAN, in our DFT code (28 atoms): 359 s on 16 vCPUs (Intel Xeon)."]}